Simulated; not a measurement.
{"series": "Rh clusters on bare hexagonal La₂O₃(0001)", "what_changes": "the number of atoms", "about": "These values are gathered from the members' own records, and the series may have further members that aren't given here. A pair of members is compared in the methods that have both. The methods disagree on it if two put it in opposite orders, each by more than any stated margin, and it's otherwise too close to tell if one is within that margin. Signs are counted likewise. A percentage is null where the mean size is within the margin. Agreement between methods doesn't show that they're right.", "quantities": [{"quantity": "binding of the last atom, against a lone adatom, in eV", "methods_and_checks": ["Slab DFT in our DFT code, on the lowest flat and heaped clusters that a search with learned potentials and DFT found. Each semilocal method relaxed those, and any hybrid's or VASP's values are single points. A positive binding is a gain. One that breaks or much stretches a bond of the slab counts as reacted, and is used only where no other was found, or where most clusters react. A cluster is heaped if an atom sits on top of others, or stands over 1.2 Å above one and clearly further from the slab, so an upright one counts. Any other is called flat, and can be tilted, puckered or even three-dimensional. Either may be a saddle. This method missed our own marks against measurements. In r²SCAN+rVV10, dimers' binding on metals had a median error of 47% (0.09 eV; always guessing the measured median gives 34%), too strong in 6 of 14, with the right sign in 10 of 11 changes over 0.1 eV. Lone atoms' binding, nearly all on metals, had a median error of 26% (0.53 eV; always guessing the measured median gives 15%), too strong in 21 of 26, with the right sign in 48 of 62 changes over 0.1 eV. Whether the flat cluster of six is the lower gave the observed wetting in 50 of 59 pairs, and wrongly said 'wets' in 9 and 'does not wet' in 0, while guessing that metals alone are wetted gets 50. No nitride, silica or passivated face was among these. The search can miss a form's lowest cluster, and the slab, its mesh or a sheet's cell can be too small. A search of twice the effort from another seed, on 25 random pairs whose surface mostly stays intact, ended over 0.1 eV lower for 8 of 129 structures and as much higher for 1 (by at most 1.2 eV, or 11% of that one's binding against free atoms). It found 6 forms that the first hadn't, and missed 3. With a denser mesh (and a metal one layer thicker) or a wider sheet, the binding per atom of 12 clusters of four against free atoms moved by at most 0.09 eV (2%). Heaped less flat moved by at most 0.11 eV (10% of its mean size), but for one case whose new search missed the lowest heap, by 2.0 eV."], "members": [{"member": "2 atoms", "r²SCAN+rVV10": 0.93, "PBEsol": 0.95, "rev-vdW-DF2": 1.04, "HSE06+D3(BJ)": 0.73}, {"member": "3 atoms", "r²SCAN+rVV10": 1.7, "PBEsol": 1.58, "rev-vdW-DF2": 1.51}, {"member": "4 atoms", "note": "Its own record lists doubts.", "r²SCAN+rVV10": 1.83, "PBEsol": 2.45, "rev-vdW-DF2": 2.34}, {"member": "5 atoms", "note": "Its own record lists doubts.", "r²SCAN+rVV10": 2.14, "PBEsol": 2.32, "rev-vdW-DF2": 2.2}, {"member": "6 atoms", "r²SCAN+rVV10": 2.21, "PBEsol": 2.32, "rev-vdW-DF2": 2.22}], "agreement": {"margin": 0.05, "all methods": {"on_each_member's_sign": {"agree": 5, "disagree": 0}, "on_each_pair's_order": {"agree": 7, "disagree": 2, "too_close_to_tell": 1}}, "PBEsol against r²SCAN+rVV10": {"on_each_member's_sign": {"agree": 5, "disagree": 0}, "on_each_pair's_order": {"agree": 7, "disagree": 2, "too_close_to_tell": 1}, "mean_difference": 0.162, "mean_absolute_difference_as_percent_of_the_mean_size": 11.9, "mean_absolute_difference_in_changes_between_members_as_percent_of_their_mean_size": 54.7}, "rev-vdW-DF2 against r²SCAN+rVV10": {"on_each_member's_sign": {"agree": 5, "disagree": 0}, "on_each_pair's_order": {"agree": 7, "disagree": 2, "too_close_to_tell": 1}, "mean_difference": 0.1, "mean_absolute_difference_as_percent_of_the_mean_size": 10.0, "mean_absolute_difference_in_changes_between_members_as_percent_of_their_mean_size": 50.0}}}, {"quantity": "energy per atom over the bulk metal, in eV", "methods_and_checks": ["Slab DFT in our DFT code, on the lowest flat and heaped clusters that a search with learned potentials and DFT found. Each semilocal method relaxed those, and any hybrid's or VASP's values are single points. A positive binding is a gain. One that breaks or much stretches a bond of the slab counts as reacted, and is used only where no other was found, or where most clusters react. A cluster is heaped if an atom sits on top of others, or stands over 1.2 Å above one and clearly further from the slab, so an upright one counts. Any other is called flat, and can be tilted, puckered or even three-dimensional. Either may be a saddle. This method missed our own marks against measurements. In r²SCAN+rVV10, dimers' binding on metals had a median error of 47% (0.09 eV; always guessing the measured median gives 34%), too strong in 6 of 14, with the right sign in 10 of 11 changes over 0.1 eV. Lone atoms' binding, nearly all on metals, had a median error of 26% (0.53 eV; always guessing the measured median gives 15%), too strong in 21 of 26, with the right sign in 48 of 62 changes over 0.1 eV. Whether the flat cluster of six is the lower gave the observed wetting in 50 of 59 pairs, and wrongly said 'wets' in 9 and 'does not wet' in 0, while guessing that metals alone are wetted gets 50. No nitride, silica or passivated face was among these. The search can miss a form's lowest cluster, and the slab, its mesh or a sheet's cell can be too small. A search of twice the effort from another seed, on 25 random pairs whose surface mostly stays intact, ended over 0.1 eV lower for 8 of 129 structures and as much higher for 1 (by at most 1.2 eV, or 11% of that one's binding against free atoms). It found 6 forms that the first hadn't, and missed 3. With a denser mesh (and a metal one layer thicker) or a wider sheet, the binding per atom of 12 clusters of four against free atoms moved by at most 0.09 eV (2%). Heaped less flat moved by at most 0.11 eV (10% of its mean size), but for one case whose new search missed the lowest heap, by 2.0 eV."], "members": [{"member": "2 atoms", "r²SCAN+rVV10": 2.91, "PBEsol": 3.09, "rev-vdW-DF2": 2.91}, {"member": "3 atoms", "r²SCAN+rVV10": 2.5, "PBEsol": 2.72, "rev-vdW-DF2": 2.59}, {"member": "4 atoms", "note": "Its own record lists doubts.", "r²SCAN+rVV10": 2.26, "PBEsol": 2.32, "rev-vdW-DF2": 2.21}, {"member": "5 atoms", "note": "Its own record lists doubts.", "r²SCAN+rVV10": 2.06, "PBEsol": 2.11, "rev-vdW-DF2": 2.02}, {"member": "6 atoms", "r²SCAN+rVV10": 1.91, "PBEsol": 1.96, "rev-vdW-DF2": 1.89}], "agreement": {"margin": 0.04, "all methods": {"on_each_member's_sign": {"agree": 5, "disagree": 0}, "on_each_pair's_order": {"agree": 10, "disagree": 0}}, "PBEsol against r²SCAN+rVV10": {"on_each_member's_sign": {"agree": 5, "disagree": 0}, "on_each_pair's_order": {"agree": 10, "disagree": 0}, "mean_difference": 0.112, "mean_absolute_difference_as_percent_of_the_mean_size": 4.8, "mean_absolute_difference_in_changes_between_members_as_percent_of_their_mean_size": 19.3}, "rev-vdW-DF2 against r²SCAN+rVV10": {"on_each_member's_sign": {"agree": 5, "disagree": 0}, "on_each_pair's_order": {"agree": 10, "disagree": 0}, "mean_difference": -0.004, "mean_absolute_difference_as_percent_of_the_mean_size": 1.7, "mean_absolute_difference_in_changes_between_members_as_percent_of_their_mean_size": 13.1}}}, {"quantity": "heaped less flat, for the whole cluster (positive if flat is lower), in eV", "methods_and_checks": ["Slab DFT in our DFT code, on the lowest flat and heaped clusters that a search with learned potentials and DFT found. Each semilocal method relaxed those, and any hybrid's or VASP's values are single points. A positive binding is a gain. One that breaks or much stretches a bond of the slab counts as reacted, and is used only where no other was found, or where most clusters react. A cluster is heaped if an atom sits on top of others, or stands over 1.2 Å above one and clearly further from the slab, so an upright one counts. Any other is called flat, and can be tilted, puckered or even three-dimensional. Either may be a saddle. This method missed our own marks against measurements. In r²SCAN+rVV10, dimers' binding on metals had a median error of 47% (0.09 eV; always guessing the measured median gives 34%), too strong in 6 of 14, with the right sign in 10 of 11 changes over 0.1 eV. Lone atoms' binding, nearly all on metals, had a median error of 26% (0.53 eV; always guessing the measured median gives 15%), too strong in 21 of 26, with the right sign in 48 of 62 changes over 0.1 eV. Whether the flat cluster of six is the lower gave the observed wetting in 50 of 59 pairs, and wrongly said 'wets' in 9 and 'does not wet' in 0, while guessing that metals alone are wetted gets 50. No nitride, silica or passivated face was among these. The search can miss a form's lowest cluster, and the slab, its mesh or a sheet's cell can be too small. A search of twice the effort from another seed, on 25 random pairs whose surface mostly stays intact, ended over 0.1 eV lower for 8 of 129 structures and as much higher for 1 (by at most 1.2 eV, or 11% of that one's binding against free atoms). It found 6 forms that the first hadn't, and missed 3. With a denser mesh (and a metal one layer thicker) or a wider sheet, the binding per atom of 12 clusters of four against free atoms moved by at most 0.09 eV (2%). Heaped less flat moved by at most 0.11 eV (10% of its mean size), but for one case whose new search missed the lowest heap, by 2.0 eV."], "members": [{"member": "3 atoms", "r²SCAN+rVV10": 1.04, "PBEsol": 0.89, "rev-vdW-DF2": 0.82}, {"member": "4 atoms", "note": "Its own record lists doubts.", "r²SCAN+rVV10": -0.17, "PBEsol": -0.9, "rev-vdW-DF2": -0.8, "HSE06+D3(BJ)": -0.03}, {"member": "5 atoms", "note": "Its own record lists doubts.", "r²SCAN+rVV10": -0.39, "PBEsol": -1.02, "rev-vdW-DF2": -0.85}, {"member": "6 atoms", "r²SCAN+rVV10": -1.02, "PBEsol": -1.35, "rev-vdW-DF2": -1.24, "HSE06+D3(BJ)": -0.85}], "agreement": {"margin": 0.05, "all methods": {"on_each_member's_sign": {"agree": 3, "disagree": 0, "too_close_to_tell": 1}, "on_each_pair's_order": {"agree": 5, "disagree": 0, "too_close_to_tell": 1}}, "PBEsol against r²SCAN+rVV10": {"on_each_member's_sign": {"agree": 4, "disagree": 0}, "on_each_pair's_order": {"agree": 6, "disagree": 0}, "mean_difference": -0.46, "mean_absolute_difference_as_percent_of_the_mean_size": 70.2, "mean_absolute_difference_in_changes_between_members_as_percent_of_their_mean_size": 31.9}, "rev-vdW-DF2 against r²SCAN+rVV10": {"on_each_member's_sign": {"agree": 4, "disagree": 0}, "on_each_pair's_order": {"agree": 5, "disagree": 0, "too_close_to_tell": 1}, "mean_difference": -0.383, "mean_absolute_difference_as_percent_of_the_mean_size": 58.4, "mean_absolute_difference_in_changes_between_members_as_percent_of_their_mean_size": 23.0}, "HSE06+D3(BJ) against r²SCAN+rVV10": {"on_each_member's_sign": {"agree": 1, "disagree": 0, "too_close_to_tell": 1}, "on_each_pair's_order": {"agree": 1, "disagree": 0}, "mean_difference": 0.155, "mean_absolute_difference_as_percent_of_the_mean_size": 26.1, "mean_absolute_difference_in_changes_between_members_as_percent_of_their_mean_size": 3.5}}}]}